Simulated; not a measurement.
{"series": "Wet etching by water, helped by H₃PO₄, with 3 further water molecules: Si–Si bonds of a centre with H in cages cut from silicon", "what_changes": "the site", "about": "These values are gathered from the members' own records, and the series may have further members that aren't given here. A pair of members is compared in the methods that have both. The methods disagree on it if two put it in opposite orders, each by more than any stated margin, and it's otherwise too close to tell if one is within that margin. Signs are counted likewise. A percentage is null where the mean size is within the margin. Agreement between methods doesn't show that they're right.", "quantities": [{"quantity": "the free-energy barrier at 25 °C, in kJ/mol, as the largest rise from the separate reactants, their complex or an intermediate", "methods_and_checks": ["Each cluster is a free molecule, whose name gives the bond that breaks after a dash, or as atoms 1 and 2 of its SMILES, and one step's rate isn't a film's etch rate. The functionals' values are def2-TZVPD single points by PySCF 2.15.1, in SMD water unless another continuum is named, on B3LYP-D4's structures, which a learned potential proposed, and with B3LYP-D4's vibrations. Any CCSD(T) is Psi4 1.11's DLPNO, with MP2's correction to the basis limit and ωB97M-V's solvation. The separate reactants are the cluster alone, and the etchant with its waters, each at 1 mol/L but for water, which is pure. Every method's barrier is along the path whose top is the lowest found by ωB97M-V, though it may start from a minimum beside that path, and every method's highest free energy is on that same path, which needn't be the lowest by the other methods. These calculations missed their check against measurements. ωB97M-V's barriers are 13 kJ/mol (17%) off on average for molecules in water, and order 49 of 53 clearly different pairs rightly, but its differences are about as far off as the measured ones are large. Against films' etch rates it's 27 kJ/mol (30%) off for Si, Ge and their compounds, and 44 (54%) too low for metals' oxides. It orders only 24 of 35 clear pairs of films rightly, and wrongly makes nitride faster than silica in dilute HF, and Ge slower than Si in H₂O₂.", "Water's own path also runs in such a bath, so a barrier above water's doesn't mean that this etchant slows the step."], "members": [{"member": "SiH–Si at a corner of a ten-atom cage cut from silicon and capped with H, as on a (111) face", "note": "Associative.", "ωB97M-V": 158.6}, {"member": "SiH₂–Si on an edge of a ten-atom cage cut from silicon and capped with H, as on a (100) face", "note": "Direct.", "ωB97M-V": 128.3, "PBE0-D3(BJ)": 125.0, "r²SCAN-D4": 125.7, "LC-ωPBE-D3(BJ)": 139.9, "ωB97M-V in C-PCM": 146.3}]}, {"quantity": "the path's highest free energy above the separate reactants at 25 °C, in kJ/mol", "methods_and_checks": ["Each cluster is a free molecule, whose name gives the bond that breaks after a dash, or as atoms 1 and 2 of its SMILES, and one step's rate isn't a film's etch rate. The functionals' values are def2-TZVPD single points by PySCF 2.15.1, in SMD water unless another continuum is named, on B3LYP-D4's structures, which a learned potential proposed, and with B3LYP-D4's vibrations. Any CCSD(T) is Psi4 1.11's DLPNO, with MP2's correction to the basis limit and ωB97M-V's solvation. The separate reactants are the cluster alone, and the etchant with its waters, each at 1 mol/L but for water, which is pure. Every method's barrier is along the path whose top is the lowest found by ωB97M-V, though it may start from a minimum beside that path, and every method's highest free energy is on that same path, which needn't be the lowest by the other methods. These calculations missed their check against measurements. ωB97M-V's barriers are 13 kJ/mol (17%) off on average for molecules in water, and order 49 of 53 clearly different pairs rightly, but its differences are about as far off as the measured ones are large. Against films' etch rates it's 27 kJ/mol (30%) off for Si, Ge and their compounds, and 44 (54%) too low for metals' oxides. It orders only 24 of 35 clear pairs of films rightly, and wrongly makes nitride faster than silica in dilute HF, and Ge slower than Si in H₂O₂.", "Water's own path also runs in such a bath, so a barrier above water's doesn't mean that this etchant slows the step."], "members": [{"member": "SiH–Si at a corner of a ten-atom cage cut from silicon and capped with H, as on a (111) face", "ωB97M-V": 158.6}, {"member": "SiH₂–Si on an edge of a ten-atom cage cut from silicon and capped with H, as on a (100) face", "ωB97M-V": 128.3, "PBE0-D3(BJ)": 125.0, "r²SCAN-D4": 125.7, "LC-ωPBE-D3(BJ)": 139.9, "ωB97M-V in C-PCM": 146.3}]}]}